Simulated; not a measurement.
{"series": "Slip in MAX-phase Ti2AlC", "what_changes": "the fault or slip", "about": "These values are gathered from the members' own records, and the series may have further members that aren't given here. A pair of members is compared in the methods that have both. The methods disagree on it if two put it in opposite orders, each by more than any stated margin, and it's otherwise too close to tell if one is within that margin. Signs are counted likewise. A percentage is null where the mean size is within the margin. Agreement between methods doesn't show that they're right.", "quantities": [{"quantity": "the highest energy on the straight path, in mJ/m²", "methods_and_checks": ["r²SCAN relaxed a member in the DFT code, with plane waves and PAW, and any other functional is a single point on that structure, scaled to its own volume but for HSE06 and TASK. The energy of slip hasn't been checked against measurements."], "members": [{"member": "slip by 1/3[1 1 -2 0] on (0 0 0 1)", "r2SCAN": 1517.0, "PBEsol": 1445.0, "RPBE": 1335.0, "LDA": 1473.0}, {"member": "slip by 1/3[2 -1 -1 0] on (0 1 -1 0)", "note": "r²SCAN gave atoms moments of up to 0.29 μB, though the host isn't a magnet. It tends to overstate metals' magnetism.", "r2SCAN": 2823.0, "PBEsol": 2792.0, "RPBE": 2582.0, "LDA": 2832.0}], "agreement": {"margin": 5.0, "all methods": {"on_each_member's_sign": {"agree": 2, "disagree": 0}, "on_each_pair's_order": {"agree": 1, "disagree": 0}}, "PBEsol against r2SCAN": {"on_each_member's_sign": {"agree": 2, "disagree": 0}, "on_each_pair's_order": {"agree": 1, "disagree": 0}, "mean_difference": -51.5, "mean_absolute_difference_as_percent_of_the_mean_size": 2.4, "mean_absolute_difference_in_changes_between_members_as_percent_of_their_mean_size": 3.1}, "RPBE against r2SCAN": {"on_each_member's_sign": {"agree": 2, "disagree": 0}, "on_each_pair's_order": {"agree": 1, "disagree": 0}, "mean_difference": -212.0, "mean_absolute_difference_as_percent_of_the_mean_size": 9.7, "mean_absolute_difference_in_changes_between_members_as_percent_of_their_mean_size": 4.5}, "LDA against r2SCAN": {"on_each_member's_sign": {"agree": 2, "disagree": 0}, "on_each_pair's_order": {"agree": 1, "disagree": 0}, "mean_difference": -17.5, "mean_absolute_difference_as_percent_of_the_mean_size": 1.2, "mean_absolute_difference_in_changes_between_members_as_percent_of_their_mean_size": 4.1}}}]}